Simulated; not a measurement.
{"series": "Adsorption of the chlorosilanes on bare C54-TiSi₂(001), beyond DFT", "what_changes": "the number of Cl", "about": "These values are gathered from the members' own records, and the series may have further members that aren't given here. A pair of members is compared in the methods that have both. The methods disagree on it if two put it in opposite orders, each by more than any stated margin, and it's otherwise too close to tell if one is within that margin. Signs are counted likewise. A percentage is null where the mean size is within the margin. Agreement between methods doesn't show that they're right.", "quantities": [{"quantity": "adsorption energy, in eV", "methods_and_checks": ["Plane-wave PAW DFT, with one adsorbate in a periodic slab's cell. A learned potential proposed the poses, r²SCAN+rVV10 relaxed the best, and the other functionals took its lowest structure, which they relaxed again on metals and left as it was elsewhere, so another form may be lower in them. Each value is for the lowest structure found in which the adsorbate stays whole, counted from the clean slab and the free adsorbate, and is negative for binding. A member that reacted in every start, or in effect in its lowest structure, is missing. Reactions weren't searched for and no barrier was calculated, so a member with no remark on a lower product may be only metastable too. Members can also differ in their cell, as each one's coverage shows, and unlike surfaces in their slab's thickness and in how fully they're ended. The methods beyond DFT are single points on r²SCAN+rVV10's structures. The RPA takes the whole slab and PBEsol's orbitals, and rSE adds renormalised single excitations. A CCSD(T)-corrected value is RPA+rSE's on the slab, or failing that r²SCAN+rVV10's, plus CCSD(T)'s difference from it on a capped cluster."], "members": [{"member": "SiH4", "note": "0.6 per nm²; H bonded to the surface's Ti at 1.85 Å; counted from a metastable form of the clean slab; in r²SCAN+rVV10 its class is unchecked against measurements; its own record has a doubt; in RPA its class is unchecked against measurements", "RPA": -0.58, "r²SCAN+rVV10": -1.02, "rev-vdW-DF2": -0.95, "optB88-vdW": -0.98, "RPBE": -0.37}, {"member": "SiCl4", "note": "0.6 per nm²; Cl bonded to the surface's Ti at 2.81 Å; counted from a metastable form of the clean slab; the search also met a lower product of a reaction, at -2.83 eV in r²SCAN+rVV10; in r²SCAN+rVV10 its class is unchecked against measurements; in RPA its class is unchecked against measurements", "RPA": -0.48, "r²SCAN+rVV10": -0.73, "optB88-vdW": -0.8}], "agreement": {"margin": 0.05, "all methods": {"on_each_member's_sign": {"agree": 2, "disagree": 0}, "on_each_pair's_order": {"agree": 1, "disagree": 0}}, "r²SCAN+rVV10 against RPA": {"on_each_member's_sign": {"agree": 2, "disagree": 0}, "on_each_pair's_order": {"agree": 1, "disagree": 0}, "mean_difference": -0.345, "mean_absolute_difference_as_percent_of_the_mean_size": 65.1, "mean_absolute_difference_in_changes_between_members_as_percent_of_their_mean_size": 190.0}, "optB88-vdW against RPA": {"on_each_member's_sign": {"agree": 2, "disagree": 0}, "on_each_pair's_order": {"agree": 1, "disagree": 0}, "mean_difference": -0.36, "mean_absolute_difference_as_percent_of_the_mean_size": 67.9, "mean_absolute_difference_in_changes_between_members_as_percent_of_their_mean_size": 80.0}}}]}